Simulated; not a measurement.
{"material": "Pa-3 RuTe₂(110) on F-43m GaP(110)", "family": "junctions of semiconductors and insulators", "design": {"substrate": "GaP", "film": "RuTe2", "fit": 1}, "method": "One abrupt interface between two stoichiometric slabs in vacuum, at 0 K, with the film strained to the substrate. Each crystal was relaxed beforehand in r²SCAN+rVV10 in VASP. The learned potential PET-MAD ranked its faces and endings, and with D3 chose the arrangement, and but for a ferromagnet set the film's thinning and inner displacements and each slab's far face, which DFT holds as they are. r²SCAN+rVV10 in our DFT code (PAW, 480 eV, dipole correction) relaxed up to 6 Å on each side of the interface, and the same atoms of each slab alone, for up to three pairs of endings. The values are those of the pair with the highest work of separation less what its two cuts cost in the potential. Band edges are those of the unstrained bulk crystals in HSE06, plus any spin–orbit shift from r²SCAN in VASP, lined up by the atoms' potentials in each slab's middle, and followed to the interface along any field there.", "check_against_measurements": {"summary": "The valence offsets were compared with published measurements on 103 pairs, whatever face was measured, and the conduction offsets on 40, many of them derived from measured gaps. They were 0.91 and 0.93 eV off (root mean square). Half of the valence offsets were within 0.38 eV, but 19 missed by over 1 eV, and the worst by 3.9 eV. Sorted afterwards, those with a face that is said to be made neutral by a partly filled plane, or with a warning of a field, did no better than predicting no change, and those with a gap of over 6 eV were about 1.2 eV off. The work and the dipole are unchecked. About a fifth of the library was added after this comparison: most of its magnets, ordered alloys and semimetals, every crystal of over 24 atoms, and those with Pr, Nd or a noble gas.", "properties": {"valence offset": {"bar": "missed, with a mean error in a change of 0.92 eV, against a bar of 0.35 and 1.76 for predicting no change", "least_change_taken_as_resolved": "0.95 eV"}, "conduction offset": {"bar": "missed, with a mean error in a change of 0.70 eV, against a bar of 0.35 and 1.42 for predicting no change", "least_change_taken_as_resolved": "0.95 eV"}}}, "known_limit": "An outer plane is only partly filled on RuTe₂(110) (which keeps Te of a plane of Te₂). Such a face's bare levels may be far from a real surface's, and so may the line-up where the crystals hardly bond. The comparison with measurements didn't count these among its partly filled polar planes. Our DFT code often warns that a k-mesh, which is shifted off Γ, lacks the crystal's symmetry. For 107 bulk crystals with that warning, the HSE06 gaps were within 0.1 eV of VASP's. Its effect on the slabs is untested.", "warnings": ["Nothing tests whether the two crystals would react, or whether this interface could be grown. Other faces, endings or oxygen contents can give very different values."], "caution": "Some of these results are doubtful; see the notes after them.", "substrate": {"formula": "GaP", "space_group": "F-43m", "lattice_lengths_A": [5.434, 5.434, 5.434], "face": "(110)", "cells_in_the_ending": 1, "outer_planes_before_relaxing": "GaP, GaP at 1.9 Å", "hse06_gap_eV": 2.21, "spin_orbit_coupling_included": true, "bare_ionisation_energy_eV": 5.75, "bare_electron_affinity_eV": 3.53}, "film": {"formula": "RuTe2", "space_group": "Pa-3", "lattice_lengths_A": [6.417, 6.417, 6.417], "face": "(110)", "cells_in_the_ending": 1, "outer_planes_before_relaxing": "Te, Ru₂Te₂ at 1.1 Å, Te₂ at 2.3 Å", "hse06_gap_eV": 0.7, "spin_orbit_coupling_included": true, "bare_ionisation_energy_eV": 5.66, "bare_electron_affinity_eV": 4.96}, "fit": "1 cell of RuTe₂(110) on 3 of GaP(110), with [001] along [1-1-2], in 62.6 Å² and 120 atoms; the film is strained by +3.7% and +3.7% in the plane and −1.9% along its normal", "values": {"valence_offset_eV": -0.38, "conduction_offset_eV": -1.89, "work_of_separation_J_per_m2": 1.14, "shortest_distance_across_A": 2.47, "interface_dipole_eV": -0.46, "alignment": "staggered (type II), with the lower conduction edge in RuTe₂ and the higher valence edge in GaP"}, "standard_errors": {}, "definitions": {"valence_offset_eV": "The film's valence edge less the substrate's.", "conduction_offset_eV": "The film's conduction edge less the substrate's.", "work_of_separation_J_per_m2": "The energy to part the interface into two relaxed slabs, with the film still strained.", "shortest_distance_across_A": "The shortest distance between an atom of the substrate and one of the film.", "interface_dipole_eV": "How far joining raises the film's levels against the substrate's, from where a common vacuum level puts them."}, "search": ["the learned potential PET-MAD, with D3's dispersion, relaxed 32 placings, and has a work of separation of 1.10 J/m² for this one", "GaP ends, before relaxing and in one cell of its face, in GaP, GaP at 1.9 Å", "RuTe₂ ends, before relaxing and in one cell of its face, in Te, Ru₂Te₂ at 1.1 Å, Te₂ at 2.3 Å"], "other_endings": [], "bonding": "shortest distance across 2.47 Å (Ru–P, the film's atom first); contacts within 1.17 times their covalent radii and 0.7 Å of both atoms' shortest: Ru–P 1.6 per nm² at 2.47 Å, Te–P 1.6 per nm² at 2.48 Å, Ru–Ga 1.6 per nm² at 2.50 Å, Te–Ga 4.8 per nm² at 2.77–3.01 Å", "structure": {"cell_A": [[3.843, 5.434, 0.0], [-7.685, 5.434, 0.0], [0.0, 0.0, 56.0]], "symbols": "Ga P Ga P Ga P Ga P Ga P Ga P Ga P Ga P Ga P Ga P Ga P Ga P Ga P Ga P Ga P Ga P Ga P Ga P Ga P Ga P Ga P Ga P Ga P Ga P Ga P Ga P Ga P Ga P Ga P Ga P Te Ru Ru Te Te Te Te Ru Ru Te Te Te Te Ru Ru Te Te Te Te Ru Ru Te Te Te Te Ru Ru Te Te Te Te Ru Ru Te Te Te Te Ru Ru Te Te Te Te Ru Ru Te Te Te Te Ru Ru Te Te Te Te Ru Ru Te Te Te", "substrate_atoms": 60, "positions_from_the_learned_potential_A": [[-1.93, 7.77, 8.19], [-3.85, 6.64, 7.59], [-3.84, 5.44, 9.64], [-5.77, 4.08, 9.73], [-1.92, 8.14, 11.65], [-3.84, 6.77, 11.62], [-3.84, 5.43, 13.55], [-1.92, 9.51, 13.55], [-1.92, 8.15, 15.47], [-3.84, 6.79, 15.47], [-3.84, 5.43, 17.4], [-1.92, 9.51, 17.4], [-1.92, 8.15, 19.32], [-3.84, 6.79, 19.32], [-3.82, 5.44, 21.27], [-5.76, 4.08, 21.28], [-1.97, 8.27, 23.31], [-3.8, 6.75, 23.23], [-3.8, 5.37, 25.21], [-1.92, 9.4, 25.46], [-5.77, 7.77, 8.19], [-0.01, 1.2, 7.59], [-0.0, 0.0, 9.64], [1.92, 4.08, 9.73], [-5.76, 8.14, 11.65], [-0.0, 1.34, 11.62], [0.0, 0.0, 13.55], [1.92, 4.08, 13.55], [1.92, 2.72, 15.47], [0.0, 1.36, 15.47], [0.0, 0.0, 17.4], [1.92, 4.08, 17.4], [1.92, 2.72, 19.32], [0.0, 1.36, 19.32], [-3.84, 10.84, 21.2], [1.91, 4.08, 21.17], [-5.74, 8.05, 22.98], [0.0, 1.3, 23.11], [-7.56, 5.39, 25.06], [1.93, 4.13, 24.74], [-1.93, 2.34, 8.19], [-0.01, 6.64, 7.59], [-0.0, 5.44, 9.64], [-1.92, 4.08, 9.73], [-1.92, 2.7, 11.65], [-0.0, 6.77, 11.62], [0.0, 5.43, 13.55], [-1.92, 4.08, 13.55], [-1.92, 2.72, 15.47], [0.0, 6.79, 15.47], [0.0, 5.43, 17.4], [-1.92, 4.08, 17.4], [-1.92, 2.72, 19.32], [-0.0, 6.79, 19.32], [-0.02, 5.44, 21.22], [-1.91, 4.06, 21.27], [-1.88, 2.7, 23.23], [-0.04, 6.91, 23.08], [-0.11, 5.35, 24.74], [-1.86, 3.92, 25.24], [1.18, 6.3, 48.41], [2.91, 4.77, 47.19], [-0.71, 7.43, 47.15], [0.61, 3.27, 47.41], [-6.28, 5.95, 47.37], [-3.27, 8.01, 46.4], [-3.23, 4.04, 46.34], [-0.88, 3.35, 45.16], [-4.71, 6.01, 45.18], [2.51, 6.12, 45.09], [-0.39, 6.01, 45.1], [1.56, 2.66, 44.09], [-2.29, 9.44, 44.06], [-0.87, 7.41, 42.93], [2.98, 4.69, 42.93], [-3.25, 6.06, 42.94], [-2.33, 3.32, 42.93], [0.57, 5.36, 41.84], [0.57, 1.29, 41.8], [-4.71, 6.05, 40.71], [-0.87, 3.33, 40.71], [-1.35, 8.79, 40.7], [-4.23, 8.75, 40.71], [-2.3, 5.38, 39.62], [1.54, 6.74, 39.57], [2.98, 4.69, 38.48], [-0.86, 7.41, 38.48], [0.6, 3.35, 38.49], [-6.17, 6.04, 38.47], [-3.27, 8.08, 37.39], [-3.27, 4.01, 37.35], [-0.87, 3.34, 36.26], [-4.71, 6.05, 36.26], [2.49, 6.08, 36.25], [-0.39, 6.03, 36.26], [1.54, 2.66, 35.16], [-2.3, 9.46, 35.12], [-0.87, 7.41, 34.03], [2.98, 4.69, 34.03], [-3.25, 6.06, 34.03], [-2.33, 3.32, 34.02], [0.57, 5.36, 32.94], [0.57, 1.29, 32.9], [-4.71, 6.05, 31.82], [-0.86, 3.34, 31.83], [-1.34, 8.79, 31.78], [-4.22, 8.73, 31.8], [-2.3, 5.4, 30.72], [1.54, 6.76, 30.69], [3.01, 4.67, 29.57], [-0.88, 7.45, 29.53], [0.6, 3.35, 29.64], [-6.16, 6.03, 29.61], [-3.24, 8.09, 28.39], [-3.29, 4.06, 28.43], [-0.91, 3.37, 27.44], [-4.63, 6.15, 27.45], [2.51, 6.18, 27.45], [-0.34, 5.96, 27.38], [1.32, 2.38, 26.37]], "relaxed_positions_A": [[-1.93, 7.77, 8.19], [-3.85, 6.64, 7.59], [-3.84, 5.44, 9.64], [-5.77, 4.08, 9.73], [-1.92, 8.14, 11.65], [-3.84, 6.77, 11.62], [-3.84, 5.43, 13.55], [-1.92, 9.51, 13.55], [-1.92, 8.15, 15.47], [-3.84, 6.79, 15.47], [-3.84, 5.43, 17.4], [-1.92, 9.51, 17.4], [-1.92, 8.15, 19.32], [-3.84, 6.79, 19.32], [-3.82, 5.44, 21.28], [-5.76, 4.07, 21.3], [-1.96, 8.26, 23.36], [-3.81, 6.75, 23.25], [-3.77, 5.42, 25.26], [-1.93, 9.44, 25.51], [-5.77, 7.77, 8.19], [-0.01, 1.2, 7.59], [-0.0, 0.0, 9.64], [1.92, 4.08, 9.73], [-5.76, 8.14, 11.65], [-0.0, 1.34, 11.62], [0.0, 0.0, 13.55], [1.92, 4.08, 13.55], [1.92, 2.72, 15.47], [0.0, 1.36, 15.47], [0.0, 0.0, 17.4], [1.92, 4.08, 17.4], [1.92, 2.72, 19.32], [0.0, 1.36, 19.32], [-3.84, 10.83, 21.2], [1.91, 4.09, 21.18], [-5.75, 8.05, 22.98], [-0.01, 1.31, 23.12], [-7.57, 5.41, 25.07], [1.94, 4.12, 24.74], [-1.93, 2.34, 8.19], [-0.01, 6.64, 7.59], [-0.0, 5.44, 9.64], [-1.92, 4.08, 9.73], [-1.92, 2.7, 11.65], [-0.0, 6.77, 11.62], [0.0, 5.43, 13.55], [-1.92, 4.08, 13.55], [-1.92, 2.72, 15.47], [0.0, 6.79, 15.47], [0.0, 5.43, 17.4], [-1.92, 4.08, 17.4], [-1.92, 2.72, 19.32], [0.0, 6.79, 19.32], [-0.03, 5.44, 21.22], [-1.92, 4.05, 21.28], [-1.9, 2.7, 23.24], [-0.04, 6.9, 23.09], [-0.12, 5.3, 24.71], [-1.87, 3.91, 25.25], [1.18, 6.3, 48.42], [2.91, 4.78, 47.21], [-0.71, 7.43, 47.16], [0.61, 3.28, 47.43], [-6.28, 5.96, 47.39], [-3.27, 8.02, 46.41], [-3.23, 4.04, 46.35], [-0.88, 3.36, 45.18], [-4.71, 6.02, 45.19], [2.51, 6.12, 45.1], [-0.39, 6.02, 45.12], [1.56, 2.67, 44.1], [-2.29, 9.45, 44.07], [-0.87, 7.42, 42.95], [2.98, 4.7, 42.95], [-3.25, 6.07, 42.95], [-2.33, 3.33, 42.94], [0.57, 5.36, 41.85], [0.57, 1.29, 41.82], [-4.71, 6.06, 40.72], [-0.86, 3.34, 40.72], [-1.35, 8.8, 40.71], [-4.23, 8.75, 40.73], [-2.3, 5.39, 39.63], [1.54, 6.75, 39.59], [2.98, 4.7, 38.49], [-0.86, 7.41, 38.5], [0.6, 3.35, 38.5], [-6.17, 6.04, 38.49], [-3.27, 8.08, 37.4], [-3.27, 4.01, 37.37], [-0.87, 3.34, 36.27], [-4.71, 6.06, 36.27], [2.49, 6.08, 36.26], [-0.39, 6.03, 36.27], [1.54, 2.67, 35.18], [-2.3, 9.46, 35.14], [-0.87, 7.42, 34.04], [2.98, 4.7, 34.05], [-3.25, 6.07, 34.05], [-2.33, 3.33, 34.04], [0.57, 5.36, 32.95], [0.57, 1.29, 32.91], [-4.71, 6.05, 31.84], [-0.86, 3.35, 31.84], [-1.34, 8.8, 31.8], [-4.22, 8.74, 31.8], [-2.3, 5.4, 30.73], [1.56, 6.76, 30.7], [3.03, 4.71, 29.55], [-0.87, 7.46, 29.54], [0.6, 3.36, 29.65], [-6.16, 6.04, 29.62], [-3.22, 8.1, 28.35], [-3.28, 4.05, 28.44], [-0.9, 3.39, 27.47], [-4.6, 6.18, 27.49], [2.5, 6.2, 27.44], [-0.35, 5.97, 27.39], [1.34, 2.38, 26.4]], "largest_force_eV_per_A": 0.051}, "notes_on_the_results": {"warnings": ["Alone, the slab of RuTe₂ has states deep in its gap, as a face that isn't fully reconstructed does. Its bare levels, the dipole and the work may therefore be far from a real surface's."]}, "run_times": ["structure search with the learned potential PET-MAD and D3 (120 atoms): 285 s on 16 vCPUs (AMD EPYC).", "r²SCAN+rVV10 potentials and edges of a bulk crystal in our DFT code, 2 runs (2 to 12 atoms): 3 to 9 s each on 16 vCPUs (AMD EPYC).", "HSE06 band edges of a bulk crystal in our DFT code, 2 runs (2 to 12 atoms): 8 to 16 s each on 16 vCPUs (Intel Xeon).", "r²SCAN+rVV10 relaxation of a slab in our DFT code, 3 runs (60 to 120 atoms): 27 to 496 s each on 16 vCPUs (AMD EPYC, Intel Xeon).", "r²SCAN+rVV10 single point of a slab in our DFT code, 3 runs (60 to 120 atoms): 29 to 127 s each on 16 vCPUs (AMD EPYC)."]}